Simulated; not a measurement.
{"material": "amorphous Si₉₄Ti₆ oxide", "family": "silicate, aluminate and oxynitride glasses", "design": {"Al": 0, "Mg": 0, "Sr": 0, "La": 0, "Y": 0, "Sc": 0, "Ta": 0, "Ti": 6, "nitrogen": 0}, "nominal_atomic_percent": {"Si": 31.33, "Ti": 2.0, "O": 66.67}, "method": "One small cell of this glass, which a learned potential quenched from the melt. r²SCAN in the DFT code relaxed the atoms without spin, in a cell whose volume the potential had set, and HSE06 was run on the result. A gap lies between a cell's highest filled and lowest empty levels at Γ, so tail and defect states count. The formation energy is from the elements' crystals and O₂ and N₂ molecules, with no correction. The quench is many orders of magnitude faster than any real melt's, and the glass has no hydrogen or pores, so a deposited film may be denser or lighter. This composition may crystallise or unmix when it is really melted.", "check_against_measurements": "None of these values has been checked against measurements.", "atoms_in_the_cell": {"O": 54, "Si": 25, "Ti": 2}, "shows_crystalline_order": false, "formation_energy_ev_per_atom": -2.922, "r2scan_gap_ev": 3.459, "hse06_gap_ev": 4.814, "relaxation": {"converged": true, "steps": 6, "energy_change_ev": -0.076, "largest_force_left_ev_per_angstrom": 0.012}, "structure_from_the_learned_potential": {"cubic_cell_side_angstrom": 10.743, "positions_angstrom": {"O": [[3.129, 2.865, 7.824], [1.049, 7.751, 3.212], [2.716, 0.367, 0.531], [10.319, 3.298, 3.166], [6.408, 5.685, 9.803], [6.745, 10.63, 3.022], [4.658, 9.928, 9.922], [2.297, 9.733, 4.275], [4.371, 7.102, 10.732], [2.312, 8.833, 9.514], [6.652, 5.37, 3.509], [0.758, 10.04, 2.061], [6.849, 0.697, 9.576], [6.672, 9.579, 0.736], [10.43, 3.721, 0.447], [1.702, 5.453, 4.116], [3.221, 3.596, 4.856], [10.096, 4.734, 8.562], [7.484, 2.334, 7.461], [9.37, 2.024, 5.408], [5.824, 3.12, 9.331], [7.746, 2.635, 3.422], [3.535, 6.02, 6.016], [4.056, 5.028, 9.098], [8.959, 0.269, 7.511], [2.444, 6.164, 1.605], [5.735, 7.104, 5.225], [3.951, 8.72, 6.125], [1.521, 9.05, 6.849], [9.63, 0.821, 3.006], [8.198, 3.691, 9.965], [6.897, 7.988, 2.986], [9.653, 0.265, 0.317], [10.238, 2.112, 9.11], [3.061, 8.705, 1.818], [5.018, 7.116, 7.949], [2.925, 0.496, 6.279], [5.148, 1.15, 0.85], [2.691, 0.525, 8.77], [10.696, 5.668, 2.159], [3.287, 2.863, 10.528], [5.089, 1.191, 7.669], [5.52, 3.179, 3.351], [10.701, 9.549, 8.894], [8.915, 9.278, 2.111], [3.215, 2.339, 2.345], [1.339, 4.854, 6.634], [7.167, 0.703, 5.508], [4.644, 6.825, 2.714], [8.379, 4.518, 1.972], [6.211, 3.927, 1.077], [0.853, 6.958, 8.305], [1.677, 4.525, 9.243], [4.511, 1.267, 4.392]], "Si": [[3.684, 7.215, 1.467], [2.46, 4.951, 5.433], [9.949, 4.284, 1.894], [4.568, 7.232, 6.365], [8.319, 1.325, 6.473], [6.907, 4.028, 2.591], [0.815, 5.325, 8.124], [6.325, 1.841, 8.49], [3.058, 10.218, 9.934], [3.994, 2.686, 3.741], [5.853, 10.715, 10.681], [6.692, 4.146, 10.277], [3.587, 1.713, 0.884], [5.986, 6.822, 3.631], [4.948, 6.317, 9.398], [1.826, 9.116, 2.842], [7.306, 9.331, 2.222], [1.306, 6.232, 2.779], [3.086, 3.766, 9.2], [9.965, 10.486, 1.832], [3.465, 1.289, 7.581], [9.323, 2.186, 3.776], [9.785, 3.578, 9.69], [2.663, 9.683, 5.863], [1.152, 8.569, 8.37]], "Ti": [[6.302, 1.276, 4.039], [9.759, 0.343, 9.196]]}}, "structure_relaxed_by_dft": {"cubic_cell_side_angstrom": 10.743, "positions_angstrom": {"O": [[3.138, 2.842, 7.821], [1.038, 7.75, 3.217], [2.711, 0.374, 0.521], [10.3, 3.331, 3.149], [6.391, 5.681, 9.817], [6.724, 10.632, 3.014], [4.654, 9.916, 9.939], [2.3, 9.713, 4.29], [4.357, 7.083, 10.73], [2.293, 8.832, 9.539], [6.669, 5.363, 3.512], [0.76, 10.054, 2.098], [6.854, 0.683, 9.587], [6.688, 9.575, 0.749], [10.431, 3.744, 0.433], [1.681, 5.446, 4.114], [3.225, 3.607, 4.844], [10.082, 4.735, 8.546], [7.504, 2.339, 7.499], [9.362, 2.063, 5.399], [5.828, 3.109, 9.36], [7.738, 2.641, 3.395], [3.521, 6.034, 6.0], [4.044, 5.02, 9.067], [8.985, 0.284, 7.472], [2.445, 6.157, 1.623], [5.744, 7.086, 5.227], [3.967, 8.709, 6.125], [1.552, 9.056, 6.87], [9.628, 0.853, 2.995], [8.192, 3.702, 9.973], [6.906, 7.987, 2.999], [9.68, 0.239, 0.318], [10.195, 2.103, 9.122], [3.07, 8.688, 1.85], [5.013, 7.109, 7.952], [2.965, 0.491, 6.27], [5.141, 1.146, 0.842], [2.71, 0.493, 8.754], [10.683, 5.694, 2.133], [3.299, 2.853, 10.514], [5.103, 1.18, 7.703], [5.521, 3.169, 3.359], [10.691, 9.537, 8.879], [8.922, 9.293, 2.144], [3.214, 2.359, 2.336], [1.337, 4.847, 6.636], [7.141, 0.797, 5.502], [4.662, 6.812, 2.71], [8.367, 4.543, 1.922], [6.194, 3.924, 1.088], [0.867, 6.947, 8.303], [1.655, 4.491, 9.238], [4.507, 1.266, 4.356]], "Si": [[3.685, 7.196, 1.476], [2.449, 4.958, 5.432], [9.935, 4.308, 1.876], [4.576, 7.221, 6.359], [8.32, 1.355, 6.469], [6.915, 4.033, 2.587], [0.809, 5.312, 8.125], [6.339, 1.842, 8.511], [3.059, 10.208, 9.94], [3.991, 2.686, 3.738], [5.854, 10.702, 10.691], [6.686, 4.148, 10.296], [3.586, 1.714, 0.884], [5.997, 6.811, 3.635], [4.942, 6.301, 9.392], [1.823, 9.104, 2.859], [7.314, 9.335, 2.24], [1.292, 6.23, 2.773], [3.081, 3.748, 9.187], [9.967, 10.497, 1.844], [3.488, 1.272, 7.582], [9.32, 2.217, 3.769], [9.775, 3.588, 9.688], [2.687, 9.677, 5.871], [1.154, 8.561, 8.372]], "Ti": [[6.299, 1.303, 4.0], [9.754, 0.328, 9.19]]}}, "run_times": ["a learned potential's quench at 7 K/ps in LAMMPS, 4 melts to a run, 4 runs (399 atoms): 3,126 to 3,178 s each on 4 vCPUs (Intel Xeon).", "a learned potential's quench of 6 small cells in LAMMPS (81 atoms): 184 s on 4 vCPUs (AMD EPYC).", "r²SCAN relaxation, 6 runs (81 atoms): 21 to 57 s each on 16 vCPUs (AMD EPYC).", "r²SCAN single point, 6 runs (81 atoms): 6 to 12 s each on 16 vCPUs (AMD EPYC, Intel Xeon).", "HSE06 single point, 6 runs (81 atoms): 14 to 21 s each on 16 vCPUs (AMD EPYC)."]}